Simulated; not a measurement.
{"property": "local vibrational modes of a defect", "host": "monoclinic HfO₂", "formula": "HfO2", "defect": "Sn on a site of Hf paired with an interstitial H", "symbol": "Sn_Hf–H_i", "charge": "+1", "space_group_of_the_host": "P2_1/c", "series": ["Local modes of an interstitial H paired with another defect, in monoclinic HfO₂", "Local modes of Sn_Hf–H_i in monoclinic HfO₂, by charge", "Local modes of Sn_Hf–H_i(+1) across hosts"], "method": "Every value is calculated by DFT, and not measured, in the plane-wave PAW program VASP 6.6.1, and is in the meta-GGA r²SCAN unless it's under another method's name. The cell has 96 sites, on the lattice of r²SCAN in our DFT code, with one mean-value k-point, a cutoff of 500 eV and the PAW files H_GW, Hf_sv_GW, O_GW_new and Sn_d. Its charge has a uniform background, and its forces no correction for that. Each run began with a rough one in PBEsol, from neutral atoms, whose mismatch in charge can set off a BRMIX warning there. The form and spin that it starts from were the lowest at this charge in HSE06, in a search of many sites, shapes and spins in our DFT code, on an earlier build, in which this charge is stable for some Fermi levels. That leaves out states whose carrier spreads into the host's bands. Such a search misses a lower form in about 4% of cases. r²SCAN relaxed that start, and moved the light atom (H#1) by ±0.02 Å along three axes. The other force constants began as the perfect supercell's in r²SCAN, with guessed springs for new bonds. Those that a local mode needs were then calculated, by further moves along it, until at least 95% of it lay along calculated moves. That analysis is by our own code. To compare methods, the screened hybrid HSE06 and the GGAs PBEsol and RPBE were each set to relax the defect in that cell, and to move it there along the highest of those modes, up to three (only the highest of a degenerate set), allowing for a small change in their shape. All keep that one lattice. Each method's own would change its values. A stretch's anharmonic levels solve Schrödinger's equation on r²SCAN's curve along that mode alone. That leaves out its coupling to bends, rotation and the neighbours' own motion, which matters most for H between two atoms or in a strong hydrogen bond. There is no dispersion term, spin–orbit coupling, temperature or zero-point expansion of the lattice.", "lab_check": "For modes of H, r²SCAN passed a check against 43 measured lines, mostly stretches, in Si, Ge, III–V and II–VI compounds and oxides. Taking the anharmonic fundamental where one is given, it was 3.3% off on average and 12% at worst, and its changes between defects in one host were 15% off, with the right sign in all 61 that were over 3%. Ten of those stretches have only a harmonic value, which was 5% too high on average. With the same anharmonic shifts, HSE06 was about 4% off (mostly too high), PBEsol 6% (mostly too low) and RPBE 3%. Over both H and heavier atoms, 45 isotope shifts were 4.6% off. Most of the measured lines were read in abstracts, reviews and tables, and no mode in a gap of the host's bands was among them.", "known_error": "In 95 defects in oxides, nitrides and other crystals with wide gaps, a cell of about twice this size changed local modes by 0.5% on average and 2.6% at most, but for one that relaxed otherwise. A 2×2×2 k-mesh changed those of about 120 defects by 0.2% on average and 3% at most. Harder PAW files at 950 eV changed 115 defects' modes by 0.5% on average and 7% at most. Moving every atom changed three defects' by at most 0.2%. A mode near a band's edge can count as local in one cell and not in another, and one can be missed if it's weakly localised, above all in a gap, or if it lies mostly on a displaced neighbour. Under 1,000 cm⁻¹ HSE06's values, which come from its forces, are now and then rough. ", "definitions": "A local mode here lies outside the perfect crystal's phonon bands (over 1% above their top, or in a gap and 2.5% clear of them), and has at least 30% of its kinetic energy on the light atoms and their neighbours. The defect's other atoms may have modes of their own, which are given apart, and only where they were calculated and lie over 2% above the bands. The point group is that of the atoms within about 3 Å of the defect, to 0.05 Å. Modes that it makes degenerate are given as one, at their mean, since the cell's shape and its k-points can split them, and can lower the point group too. Wavenumbers are harmonic unless they're called anharmonic, and are for each element's commonest isotope. Whether a mode shows in infrared absorption or Raman scattering isn't calculated. A light atom's force constants and own wavenumbers are with every other atom held, along its three principal axes, and aren't lines of a spectrum. Its quartiles are those of the wavenumbers among which its kinetic energy along that axis is shared once all atoms move. Inside the host's bands these are rough, since they rest mostly on the perfect crystal's force constants, and are no sharp lines. A small v is a vacancy.", "structure_in_r²SCAN": {"shape": "One H lies between the sites, with 1 O at 0.98 Å. One Sn lies on a 7-fold site of Hf, with 7 O at 2.03 to 2.34 Å and 1 H at 2.58 Å. Those two atoms are 2.58 Å apart.", "point_group": "C1", "atoms_Å": {"H#1": "0.000 0.000 0.000", "O#2": "0.393 -0.732 -0.516", "Hf#3": "2.340 0.284 -0.368", "Sn#4": "-0.750 -2.462 0.145", "O#5": "0.995 1.677 0.358"}, "largest_force_left_eV/Å": 0.004}, "electrons_in_r²SCAN": {"net_spin_μB": 0, "least_gap_within_one_spin_at_the_k_point_eV": 4.33, "energies_of_other_net_spins_above_it_unrelaxed_eV": {"2 μB": 4.45}}, "top_of_the_host's_phonon_bands_in_r²SCAN": "820 cm⁻¹, from the force constants of a perfect cell of 144 sites. Those lack the long-range field of the longest longitudinal optical waves, which may lie higher, or in a gap. Without that field a gap among the optical bands can also close, and a mode in it then isn't listed.", "local_modes": [{"r²SCAN_wavenumber_cm⁻¹": 3517, "degeneracy": 1, "lies": "329% above the host's phonon bands", "motion": "It mainly stretches O#2–H#1.", "shares_of_its_kinetic_energy": {"H#1": 0.94, "O#2": 0.06}, "moves_for_a_longest_of_1": {"H#1": "-0.44 0.72 0.54", "O#2": "0.03 -0.05 -0.03"}, "changes_of_bonds_with_those_moves": {"H#1–O#2": 1.06, "H#1–Hf#3": 0.42}, "isotopes_in_r²SCAN": [{"change": "D in place of H at H#1", "wavenumber_cm⁻¹": 2558, "shift_cm⁻¹": -959.4, "ratio_of_H's_to_D's": 1.375}, {"change": "¹⁸O in place of ¹⁶O at O#2", "wavenumber_cm⁻¹": 3506, "shift_cm⁻¹": -11.0}], "anharmonic_in_r²SCAN": {"fundamental_cm⁻¹": 3330, "change_from_the_harmonic_%": -5.3, "first_overtone_cm⁻¹": 6465, "fundamental_with_D_cm⁻¹": 2460, "ratio_of_H's_to_D's": 1.354, "change_in_O#2–H#1_in_Å_and_energy_in_eV": ["-0.256 2.874", "-0.128 0.489", "0.000 0.000", "0.128 0.263", "0.256 0.796", "0.384 1.372", "0.511 1.892"], "notes": ["Of the terms that are left out, the neighbours' giving way to its mean pull would by itself lower it by roughly 1%."]}, "by_method_cm⁻¹": {"r²SCAN": 3517, "HSE06": 3588, "PBEsol": 3305, "RPBE": 3446}, "methods'_range_as_%_of_their_mean": 8.2}, {"r²SCAN_wavenumber_cm⁻¹": 986, "degeneracy": 1, "lies": "20% above the host's phonon bands", "motion": "H#1 moves across its bond to O#2: a bend, or wag.", "shares_of_its_kinetic_energy": {"H#1": 0.91, "O#2": 0.06}, "moves_for_a_longest_of_1": {"H#1": "-0.77 -0.60 0.21", "O#2": "0.04 0.05 -0.01"}, "changes_of_bonds_with_those_moves": {"H#1–Hf#3": 0.86}, "isotopes_in_r²SCAN": [{"change": "D in place of H at H#1", "no_value": "It then mixes with other modes, or no longer counts as local."}, {"change": "¹⁸O in place of ¹⁶O at O#2", "wavenumber_cm⁻¹": 983, "shift_cm⁻¹": -3.1}], "by_method_cm⁻¹": {"r²SCAN": 986, "HSE06": 1013, "PBEsol": 940, "RPBE": 943}, "methods'_range_as_%_of_their_mean": 7.5}], "light_atoms_in_r²SCAN": [{"atom": "H#1", "neighbours_Å": {"O#2": 0.978, "Hf#3": 2.386}, "angle_between_them_°": 67, "nearest_N_O_or_F_that_it_faces": "O#5, at 1.98 Å from it and 2.63 Å from O#2, with an angle of 122° at the H", "principal_axes": [{"axis": "-0.44 0.72 0.54", "force_constant_eV/Å²": 43.3, "own_wavenumber_cm⁻¹": 3417, "quartiles_cm⁻¹": [3520, 3520, 3520]}, {"axis": "0.77 0.61 -0.20", "force_constant_eV/Å²": 3.38, "own_wavenumber_cm⁻¹": 954, "quartiles_cm⁻¹": [990, 990, 990]}, {"axis": "0.47 -0.33 0.82", "force_constant_eV/Å²": 2.09, "own_wavenumber_cm⁻¹": 751, "quartiles_cm⁻¹": [760, 780, 800]}], "harmonic_zero_point_energy_saved_by_D_meV": 90}], "bonds_by_method_Å": {"H#1–O#2": {"r²SCAN": 0.978, "HSE06": 0.974, "PBEsol": 0.996, "RPBE": 0.983}, "H#1···O#5": {"r²SCAN": 1.983, "HSE06": 1.978, "PBEsol": 1.925, "RPBE": 1.979}}, "host_crystal": {"primitive_cell_Å": ["5.1136 0.0000 -0.0068", "0.0000 5.1816 0.0000", "-0.8647 0.0000 5.2237"], "supercell_matrices": {"96 sites": [[0, 0, -2], [2, 0, 1], [-1, -2, 0]]}}, "run_times": ["r²SCAN relaxation, force constants and local modes, in VASP, in the small cell (97 atoms): 3,470 s on 16 vCPUs (AMD EPYC).", "HSE06 relaxation and displacements, in VASP, in the small cell (97 atoms): 3,789 s on 32 vCPUs (AMD EPYC).", "PBEsol relaxation and displacements, in VASP, in the small cell (97 atoms): 1,047 s on 16 vCPUs (AMD EPYC).", "RPBE relaxation and displacements, in VASP, in the small cell (97 atoms): 729 s on 16 vCPUs (Intel Xeon).", "r²SCAN single point at another spin, in VASP, in the small cell (97 atoms): 179 s on 32 vCPUs (Intel Xeon)."]}